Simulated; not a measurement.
{"formula": "Sn3Te2Cl2", "space_group": "C2/m", "property": "effective masses", "method": {"name": "r²SCAN+rVV10 without spin–orbit coupling or phonons, as the bare bands' conductivity masses, averaged over each edge's carriers at 300 K", "program": "The DFT code and BoltzTraP2 26.3.1"}, "notes": ["A carrier's mass is the harmonic mean over directions.", "The distance to the next band is the least at one k-point, among the states within 0.1 eV of the edge.", "Spin–orbit coupling on its heavy atoms can change the masses markedly.", "Coordinates of k are in the reciprocal axes of the conventional cell."], "caution": "Some of these results are doubtful; see the notes after them.", "values": {"electron_mass_mₑ": 0.17, "electron_masses_by_direction_mₑ": {"at 2° from c": 0.11, "along b": 0.18, "at 2° from the normal to the bc plane": 0.31}, "electron_mass_within_layers_mₑ": 0.19, "electron_density_of_states_mass_mₑ": 0.17, "effective_density_of_conduction_states_at_300_K_per_cm3": 1.8e+18, "conduction_bottom_at": "zone-boundary point k = (1, 0, −0.5)", "distance_to_the_next_conduction_band_eV": 1.47, "hole_mass_mₑ": 0.2, "hole_masses_by_direction_mₑ": {"at 29° from [101]": 0.077, "along b": 0.9, "at 17° from [10−1]": 1.0}, "hole_mass_within_layers_mₑ": 0.15, "hole_density_of_states_mass_mₑ": 0.7, "effective_density_of_valence_states_at_300_K_per_cm3": 1.5e+19, "valence_top_at": "near k = (0.55, 0.01, 0.17)", "distance_to_the_next_valence_band_eV": 0.94}, "structure": {"cell": {"a": 15.903, "b": 4.246, "c": 6.508, "beta": 96.83}, "sites": [["Sn", "2a", 0, 0, 0], ["Sn", "4i", 0.2624, 0, 0.7892], ["Te", "4i", 0.1394, 0, 0.3862], ["Cl", "4i", 0.4106, 0, 0.1609]], "relaxed_in": "r²SCAN+rVV10", "starting_structure": "a guess, made by putting other elements into a known structure and scaling its cell"}, "ground_state": {"method": "r²SCAN+rVV10", "program": "dft", "energy_above_hull_meV_per_atom": 56, "magnetic_order": "none"}, "notes_on_the_results": {"notes": ["The gap of these bands, 0.17 eV, is well under HSE06's with spin–orbit coupling, 0.29, so a light band's mass is probably too light.", "The remaining notes are on the crystal's structure and ground state.", "The crystal's relaxation moved far from the starting structure.", "In r²SCAN+rVV10, a gap as narrow as this crystal's is often half the real one, or less."], "on_the_method": {"known_error": "These bands' gap is far from HSE06's, which our tests don't cover, and a light band's mass can then be off by a factor of two or more."}}, "run_times": {"this_property": ["r²SCAN+rVV10 single point with band energies, 5 runs (7 atoms, 135 k-points): from 5 s (bands at 320 k-points) to 12 s (bands at 275 k-points) on 16 vCPUs, summing to 43 s.", "r²SCAN+rVV10 single point with band energies, 2 runs (7 atoms, 135 k-points): 12 s (bands at 1 k-point) and 15 s (bands at 35 k-points) on 4 vCPUs (Intel Xeon).", "BoltzTraP2, band interpolation and Boltzmann transport (7 atoms, 2 bands, 590 irreducible k-points): 25 s on 4 vCPUs (AMD EPYC).", "Together these used 15 vCPU-minutes."]}}